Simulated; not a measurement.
{"formula": "Mg2Nb2O7", "space_group": "P-1", "property": "band gap", "method": {"name": "HSE06, without phonons or spin–orbit coupling, but for the values that name the coupling", "program": "dft"}, "notes": ["HSE06's band edges were sought on its k-mesh, at points where the ground state's bands lie at or near their edges, and where its own levels pointed to a narrower gap. So a place that symmetry doesn't fix is usually taken from those bands, and is only rough.", "Coordinates of k are in the reciprocal axes of the conventional cell."], "caution": "The crystal's structure or ground state is in some doubt; see the notes after the results.", "structure": {"cell": {"a": 5.276, "b": 5.391, "c": 10.373, "alpha": 103.7, "beta": 95.19, "gamma": 100.25}, "sites": [["Mg", "2i", 0.0057, 0.2912, 0.0861], ["Mg", "2i", 0.0092, 0.2887, 0.5722], ["Nb", "2i", 0.3737, 0.3167, 0.8563], ["Nb", "2i", 0.4283, 0.2435, 0.3625], ["O", "2i", 0.1462, 0.4675, 0.7615], ["O", "2i", 0.1606, 0.0787, 0.9183], ["O", "2i", 0.1466, 0.0655, 0.4165], ["O", "2i", 0.2765, 0.5653, 0.5042], ["O", "2i", 0.291, 0.5966, 0.0227], ["O", "2i", 0.3356, 0.3664, 0.2194], ["O", "2i", 0.4418, 0.0598, 0.7056]], "relaxed_in": "r²SCAN", "starting_structure": "a guess, made by putting other elements into another crystal's structure, and relaxing or resizing it with learned potentials"}, "values": {"band_gap_eV": 5.0, "gap_type": "indirect, but nearly direct", "valence_top_at": "zone-boundary point k = (0, 0.5, 0)", "conduction_bottom_at": "near k = (0.03, 0.38, −0.54)", "least_direct_gap_eV": 5.02, "least_direct_gap_at": "zone-boundary point k = (0, 0.5, 0)", "band_gap_with_spin_orbit_eV": 4.99}, "ground_state": {"method": "r²SCAN", "program": "dft", "energy_above_hull_meV_per_atom": 45, "band_gap_eV": 3.92, "magnetic_order": "none"}, "notes_on_the_results": {"notes": ["At their nearest, the two edges' k-points lie 0.29 Å⁻¹ apart.", "The gap with spin–orbit coupling is HSE06's, less the 0.01 eV that the coupling takes from the gap in r²SCAN on this structure.", "The remaining notes are on the crystal's structure and ground state.", "The crystal's relaxation moved far from the starting structure."], "on_the_method": {"known_error": "In our tests on 35 oxides of early transition metals to which it gave over 4 eV, HSE06's gap was always wider than the measured one, mostly an edge of absorption, by 1.0 eV on average."}}, "run_times": {"this_property": ["HSE06 single point with band energies (22 atoms, 24 k-points, bands at 5 k-points): 26 s on 16 vCPUs (AMD EPYC).", "r²SCAN+SOC single point with band energies (22 atoms, 40 k-points, with a search for the band edges over many further k-points): 19 s on 16 vCPUs (AMD EPYC).", "Together these used 12 vCPU-minutes.", "Of these, the runs added for a study of the band edges with spin–orbit coupling (methods run: r²SCAN+SOC) used 5.1 vCPU-minutes.", "A calculation may also rest on runs that weren't added for it."]}}